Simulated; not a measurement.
{"film": "amorphous Ga₂O₃", "defect": "an added N₂ molecule", "series": "N₂ molecules in amorphous Ga₂O₃, from site to site", "method": "Plane-wave PAW DFT in our DFT code, at the one k-point (¼, ¼, ¼) and at the film's own fixed lattice. r²SCAN found the structures, with the middle of a smooth cutoff at 330 eV in the searches and then at 540 eV. HSE06, DD-PBE0 and HISS are single points at those structures, at 510 eV. DD-PBE0 has 1/ε∞ = 0.307 of exact exchange, by the film's calculated ε∞, and HISS is a double range-separated hybrid. An even number of electrons was relaxed without spin, and then tested for a lower magnetic state in r²SCAN, but not in the hybrids. \"HSE06, relaxed\" is no single point, but has each structure converged again in HSE06. At each charge DFT relaxed starting structures about the site. Where a first round of those gave a form of the wanted sort, with an even number of electrons, a learned potential proposed more. The lowest form of that sort was taken, which needn't be the lowest in the cell. Where hops were searched, it then settled, step by step, into any lower minimum that it reaches with its charge kept, either over less than 0.2 eV or, if that minimum is no hop away, by a way no higher than its lowest hop. The film wasn't annealed about it. Only whole, neutral N₂ was searched. The first starts lay within about 3.5 Å of the chosen O, and were followed wherever they relaxed to. No dispersion correction was added, which would lower a molecule's energy in the film. Its turning and rattling are treated as harmonic vibrations, which is crude in a wide void. A formation energy counts from the free molecule at rest. The edges are from a 2×2×2 mesh through Γ. Electrons that spread over more than a quarter of the atoms are the band's, and give no value. Atoms' charges and spins, lengths and harmonic wavenumbers are r²SCAN's, the last with all but the defect's own atoms held. A free energy adds the ideal gases, those atoms' modes and an O₂'s spin states, less the chosen O's three modes for each O of the film that those atoms include or replace, and no other change in the film's vibrations or edges. To see whether the glass itself had relaxed, each of r²SCAN's forms was undone and relaxed, which can miss a gain. A form one hop away wasn't, and may include one. It's the end of a hop that was recorded, and others may end lower. In, Ga and Zn count as bonded to O, F or N within 2.65, 2.35 and 2.5 Å, and to Cl within 0.35 more. Two anions are bonded within 2.1 Å, or 2.3 with Cl. A metal's count of O leaves out an added O₂. Its bond to O is broken or made if it passes that length by 0.15 Å on both sides. Coordinates are in Å from the middle of the defect's anions, or from the O that has most of a lone hole, as are a form's distances to the chosen site and to other forms. The film's change leaves out any atom that is added or taken out, with its bonds.", "film's_making": "The film is modelled by 8 cubic, periodic and stoichiometric cells of 180 atoms, with no surface and no hydrogen of their own. A learned potential cooled each from a melt, at 10 K/ps from 1,900 to 700 K, at no pressure. r²SCAN relaxed the cells to zero pressure, though a cube keeps a shear stress of about 1 GPa, and aged them: it put a vacancy (neutral, and +2) or a proton at each O, or a hydride beside each metal atom, relaxed, undid that and relaxed again, and kept any form that was over 0.04 eV lower with no O–O or metal–metal bond. A wider search can still find lower ones. A sputtered or ALD film isn't made so, and its structure may differ.", "known_errors": "At 30 sites of ten such defects in three compositions, r²SCAN's search was repeated with up to twice the starts and other random shakes. Of their 55 forms, 51 kept their energy within 0.05 eV. The other four differed by 0.3 to 0.5 eV (20 to 35% of r²SCAN's mean gap), two each way, so a search can miss a lower form. In cells four times as large, relaxed again in r²SCAN at the lower cutoff and with no new search, 55 formation energies moved by 0.13 eV, and 39 levels by 0.12 (root mean squares; both about 9% of that gap). Those of charged added O, of two holes and of two trapped electrons moved by up to 0.5. At the same structures, 16 r²SCAN levels differed in VASP by 0.04 eV, and 47 formation energies by 0.08 (root mean squares; 3 and 6% of that gap).", "lab_check": "No energy or level of this defect in an amorphous film was compared with a measurement, so those and their trends with composition are unchecked.", "cell": {"atoms": "Ga72 O108", "side_Å": 12.96, "film's_density_g/cm³": 5.26}, "site": "cell 8, site 104, an O that was chosen beside its cell's widest void", "cell's_gap_eV": {"r²SCAN": 2.52, "HSE06": 3.67, "DD-PBE0": 4.97, "HISS": 4.71, "HSE06, relaxed": 3.71}, "charges": [{"charge": "0", "starting_structures": "27", "it_is": "an N₂ molecule", "bonds": ["N–N at 1.093 Å"], "its_anions": [{"atom": "N", "its_metals_(and_how_many_O_each_has)": "none", "Bader_charge_e": -0.13}, {"atom": "N", "its_metals_(and_how_many_O_each_has)": "none", "Bader_charge_e": 0.06}], "from_the_chosen_site_Å": 2.3, "film's_change": {"furthest_move": "O by 0.62 Å", "move_over_0.5_Å": "1 O and 1 Ga", "bonds_made": "1 Ga–O"}, "its_own_atoms'_wavenumbers_cm⁻¹": [2401, 262, 205, 197, 159, 100], "formation_energy_eV": {"r²SCAN": 0.84, "HSE06": 1.22, "DD-PBE0": 1.19, "HISS": 1.15, "HSE06, relaxed": 1.22}, "to_add_for_a_free_energy_eV": {"against": "1 bar of N₂"}}], "note_on_the_runs": "A run of rough relaxations has up to four, with the time of all and the steps of the longest.", "run_times": ["rough r²SCAN relaxations of a search, in our DFT code, 8 runs (180 to 182 atoms): 87 to 3,055 s each on 4 vCPUs (AMD EPYC, Intel Xeon).", "relaxations with a learned potential, and not DFT (182 atoms): 10 s on one shared H100.", "r²SCAN relaxation and single point, in our DFT code, 3 runs (180 to 182 atoms): 269 to 415 s each on 8 vCPUs (AMD EPYC, AMD EPYC 9755).", "single points in HSE06, DD-PBE0, HISS, with the search for lower states, in our DFT code (182 atoms): 41 s on one H100.", "HSE06 relaxation and single point, in our DFT code (182 atoms): 24 s on one H100.", "r²SCAN force constants by finite differences, in our DFT code, 2 runs (180 to 182 atoms): 192 to 712 s each on 8 vCPUs (AMD EPYC, AMD EPYC 9755).", "the molecule N₂ in each method, with its modes, in our DFT code (2 atoms): 323 s on 8 vCPUs (Intel Xeon).", "rough r²SCAN relaxations of a search, in our DFT code (180 atoms): 46 s on 8 vCPUs (AMD EPYC).", "single points in HSE06, DD-PBE0, HISS, with the search for lower states, in our DFT code (180 atoms): 50 s on one H200.", "HSE06 relaxation and single point, in our DFT code (180 atoms): 30 s on one H200.", "single points in r²SCAN, HSE06, DD-PBE0, HISS, with the search for lower states, in our DFT code (180 atoms): 123 s on one H200.", "single points in HSE06, with the search for lower states, in our DFT code (180 atoms): 40 s on one H200."]}